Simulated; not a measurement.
{"formula": "Al2VO4(OH)3", "space_group": "C2/m", "property": "band gap", "method": {"name": "HSE06, without phonons or spin–orbit coupling, but for the values that name the coupling", "program": "dft"}, "notes": ["Coordinates of k are in the reciprocal axes of the conventional cell."], "values": {"band_gap_eV": 5.19, "gap_type": "indirect", "valence_top_at": "Γ", "conduction_bottom_at": "zone-boundary point k = (0, 0, 0.5)", "least_direct_gap_eV": 5.26, "least_direct_gap_at": "zone-boundary point k = (0, 0, 0.5)", "band_gap_with_spin_orbit_eV": 5.19}, "structure": {"cell": {"a": 13.687, "b": 8.287, "c": 5.25, "beta": 112.7}, "sites": [["Al", "4g", 0, 0.1912, 0], ["Al", "4i", 0.178, 0, 0.9582], ["V", "4i", 0.3464, 0, 0.6144], ["O", "4i", 0.0853, 0, 0.1841], ["O", "4i", 0.2404, 0, 0.7108], ["O", "4i", 0.2951, 0, 0.2608], ["O", "8j", 0.0796, 0.3312, 0.2744], ["O", "8j", 0.0988, 0.1765, 0.8337], ["H", "4i", 0.1292, 0, 0.3813], ["H", "8j", 0.0988, 0.2444, 0.6844]], "relaxed_in": "r²SCAN", "starting_structure": "a guess, made by putting other elements into another crystal's structure, and relaxing or resizing it with learned potentials"}, "ground_state": {"method": "r²SCAN", "program": "dft", "energy_above_hull_meV_per_atom": 0, "band_gap_eV": 3.95, "magnetic_order": "none"}, "notes_on_the_results": {"notes": ["Spin–orbit coupling doesn't change the gap in r²SCAN on this structure, and so is taken not to change HSE06's."], "on_the_method": {"known_error": "In our tests on 35 oxides of early transition metals to which it gave over 4 eV, HSE06's gap was always wider than the measured one, mostly an edge of absorption, by 1.0 eV on average."}}, "run_times": {"this_property": ["HSE06 single point with band energies (26 atoms, 30 k-points, bands at 5 k-points): 17 s on 16 vCPUs (AMD EPYC).", "r²SCAN+SOC single point with band energies (26 atoms, 36 k-points, with a search for the band edges over many further k-points): 13 s on 16 vCPUs (AMD EPYC).", "Together these used 8.0 vCPU-minutes.", "Of these, the runs added for a study of the band edges with spin–orbit coupling (methods run: r²SCAN+SOC) used 3.5 vCPU-minutes.", "A calculation may also rest on runs that weren't added for it."]}}